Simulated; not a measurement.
{"property": "nucleation of a metal on a surface: a small cluster, flat against heaped", "metal": "Al", "atoms": 3, "substrate": "Al(111)", "series": ["Al clusters on Al(111), by the number of atoms", "Clusters of 3 atoms on Al(111), by the metal", "Clusters of 3 Al atoms, by the substrate"], "slab": "The slab was cut from the bulk crystal, and its lowest 32 atoms are held. Its cell has 64 atoms.", "method": "Plane-wave PAW DFT, with a dipole correction, a 3×3 k-mesh and 0.15 eV of Gaussian smearing, from which the energies are extrapolated to none. r²SCAN+rVV10 (cutoff 450 eV) chose the structures. RPBE (420 eV) and PBEsol (420 eV) relaxed those again wherever they give a value, with no wider search. Each of these has its own lattice constant. In the DFT code each final energy had a search for lower electronic states with collinear spins, which doesn't try every magnetic order. There is no spin–orbit, zero-point or thermal term, and no vibrations were calculated. The free atom is in each method's lowest state, which needn't be the real atom's.", "search": "The learned potentials PET-MAD-S v1.6.0 and PET-OMat-S v1.0.0 (with D3) relaxed 200 random, grown and altered starts, and any that split or came within 4.3 Å of its periodic image was dropped. r²SCAN+rVV10 at 450 eV on a 2×2 k-mesh shifted off Γ began to relax 10 of their low structures, and went on with 5, of which 3 had the full settings. A potential also chose some of the relaxations' steps, but every structure here ends on DFT's own forces (at most 0.06 eV/Å, or 0.08 in the other relaxed methods).", "definitions": "A cluster is heaped if an atom sits on top of others, or stands over 1.2 Å above one and clearly further from the slab, so an upright one counts. Any other is called flat, and can be tilted, puckered or even three-dimensional. Either may be a saddle. One under which a bond of the slab has parted counts apart, as reacted. Reactions, alloying and defects weren't searched for. But for their difference, the energies are of the lower of flat and heaped, and a positive binding is a gain.", "known_errors": "This method missed our own marks against measurements. In r²SCAN+rVV10, dimers' binding on metals had a median error of 47% (0.09 eV; always guessing the measured median gives 34%), too strong in 6 of 14, with the right sign in 10 of 11 changes over 0.1 eV. Lone atoms' binding, nearly all on metals, had a median error of 26% (0.53 eV; always guessing the measured median gives 15%), too strong in 21 of 26, with the right sign in 48 of 62 changes over 0.1 eV. Whether the flat cluster of six is the lower gave the observed wetting in 50 of 59 pairs, and wrongly said 'wets' in 9 and 'does not wet' in 0, while guessing that metals alone are wetted gets 50. No nitride, silica or passivated face was among these. A search of twice the effort from another seed, on 25 random pairs of this sort, ended over 0.1 eV lower for 8 of 129 structures and as much higher for 1 (by at most 1.2 eV, or 11% of that one's binding against free atoms). It found 6 forms that the first hadn't, and missed 3. With a denser mesh (and a metal one layer thicker) or a wider sheet, the binding per atom of 12 clusters of four against free atoms moved by at most 0.09 eV (2%). Heaped less flat moved by at most 0.11 eV (10% of its mean size), but for one case whose new search missed the lowest heap, by 2.0 eV.", "energies_eV": {"heaped less flat, for the whole cluster (positive if flat is lower)": {"r²SCAN+rVV10": 1.22, "RPBE": 0.99, "PBEsol": 1.19}, "binding per atom, against lone adatoms": {"r²SCAN+rVV10": 0.36, "RPBE": 0.31, "PBEsol": 0.35}, "binding of the last atom, against a lone adatom": {"r²SCAN+rVV10": 0.68, "RPBE": 0.59, "PBEsol": 0.64}, "energy per atom over the bulk metal": {"r²SCAN+rVV10": 0.51, "RPBE": 0.4, "PBEsol": 0.49}, "binding per atom, against free atoms": {"r²SCAN+rVV10": 3.23, "RPBE": 2.76, "PBEsol": 3.32}}, "agreement_on_the_sign": {"heaped less flat, for the whole cluster (positive if flat is lower)": "all 3 methods agree", "binding per atom, against lone adatoms": "all 3 methods agree"}, "structures_in_r²SCAN+rVV10": {"surface_cell_ang": [[11.28, 0.0], [5.64, 9.77]], "flat": {"shape": "planar", "raised_atoms": 0, "distances_between_neighbours_ang": [2.7, 2.7, 2.7], "each_atom's_nearest_in_the_slab_ang": ["Al 2.66, Al 2.71, Al 2.71", "Al 2.66, Al 2.71, Al 2.71", "Al 2.66, Al 2.71, Al 2.71"], "heights_over_the_clean_slab's_highest_atom_but_H_ang": [2.09, 2.09, 2.09], "largest_move_of_a_slab_atom_but_H_ang": 0.1, "atoms'_Hirshfeld_moments_muB": [0.0, 0.0, 0.0], "moment_of_the_cell_muB": 0.0, "work_function_eV": 4.22, "binding_within_the_cluster_lifted_off_and_frozen_eV": 4.03, "binding_of_that_frozen_cluster_to_the_slab_eV": 5.66, "distance_to_its_periodic_image_ang": 8.6, "atoms_from_its_middle_ang": ["Al 0.00 1.56 0.00", "Al 1.35 -0.78 0.00", "Al -1.35 -0.78 0.00"], "nearest_slab_atoms_ang": ["Al 0.00 3.30 -2.01", "Al 2.86 -1.65 -2.01", "Al -2.86 -1.65 -2.01", "Al 1.46 0.85 -2.17", "Al -1.46 0.84 -2.17", "Al 0.00 -1.69 -2.17"]}, "heaped": {"shape": "planar", "raised_atoms": 1, "distances_between_neighbours_ang": [2.64, 2.64, 2.83], "each_atom's_nearest_in_the_slab_ang": ["Al 2.67, Al 2.67, Al 2.68", "Al 2.65, Al 2.68, Al 2.69", "Al 4.48"], "heights_over_the_clean_slab's_highest_atom_but_H_ang": [2.04, 2.02, 4.25], "largest_move_of_a_slab_atom_but_H_ang": 0.23, "atoms'_Hirshfeld_moments_muB": [0.0, 0.0, 0.0], "moment_of_the_cell_muB": 0.0, "work_function_eV": 4.28, "binding_within_the_cluster_lifted_off_and_frozen_eV": 4.05, "binding_of_that_frozen_cluster_to_the_slab_eV": 4.42, "distance_to_its_periodic_image_ang": 8.9, "atoms_from_its_middle_ang": ["Al -1.23 0.71 -0.73", "Al 1.22 -0.71 -0.75", "Al 0.00 0.00 1.48"], "nearest_slab_atoms_ang": ["Al 0.00 -0.02 -2.99", "Al -1.40 2.49 -2.72", "Al -2.86 -0.06 -2.72", "Al 2.88 0.00 -2.73", "Al 1.42 -2.52 -2.73"]}}, "lone_adatom": {"binding_against_the_free_atom_eV": {"r²SCAN+rVV10": 2.87, "RPBE": 2.45, "PBEsol": 2.97}, "in_r²SCAN+rVV10": {"each_atom's_nearest_in_the_slab_ang": ["Al 2.64, Al 2.64, Al 2.64"], "heights_over_the_clean_slab's_highest_atom_but_H_ang": [1.97], "largest_move_of_a_slab_atom_but_H_ang": 0.1, "atoms'_Hirshfeld_moments_muB": [0.0], "moment_of_the_cell_muB": 0.0, "work_function_eV": 4.2}}, "free_atom's_unpaired_electrons": {"r²SCAN+rVV10": 1.0, "RPBE": 1.0, "PBEsol": 1.0}, "bulk_metal_cohesive_energy_eV": {"r²SCAN+rVV10": 3.74, "RPBE": 3.16, "PBEsol": 3.81}, "clean_slab_in_r²SCAN+rVV10": {"work_function_eV": 4.14}, "other_runs": "Those of the lone adatom, the clean slab and the other references are in this pair's record of two atoms, and each smaller cluster's in its own.", "run_times": ["search for a cluster's structures on the learned potential PET-MAD-S v1.6.0 (67 atoms): 341 s on 8 vCPUs (AMD EPYC).", "search for a cluster's structures on the learned potential PET-OMat-S v1.0.0 (67 atoms): 220 s on 8 vCPUs (AMD EPYC).", "r²SCAN+rVV10 points of a first look at a cluster (first steps chosen on PET-MAD-S v1.6.0, corrected to them), in the DFT code, 6 runs (67 atoms): 36 to 160 s each on 8 vCPUs (AMD EPYC 9755, Intel Xeon).", "r²SCAN+rVV10 points of a first look at a cluster (first steps chosen on PET-OMat-S v1.0.0, corrected to them), in the DFT code, 4 runs (67 atoms): 33 to 139 s each on 8 vCPUs (AMD EPYC, Intel Xeon).", "r²SCAN+rVV10 points that relax a cluster, with the search for lower states (first steps chosen on PET-OMat-S v1.0.0, corrected to them), in the DFT code (67 atoms): 319 s on 16 vCPUs (Intel Xeon).", "r²SCAN+rVV10 points that relax a cluster, with the search for lower states (first steps chosen on PET-MAD-S v1.6.0, corrected to them), in the DFT code, 2 runs (67 atoms): 309 to 334 s each on 16 vCPUs (Intel Xeon).", "RPBE points that relax a cluster, with the search for lower states (first steps chosen on PET-OMat-S v1.0.0, corrected to them), in the DFT code (67 atoms): 140 s on 16 vCPUs (Intel Xeon).", "PBEsol points that relax a cluster, with the search for lower states (first steps chosen on PET-OMat-S v1.0.0, corrected to them), in the DFT code (67 atoms): 154 s on 16 vCPUs (Intel Xeon).", "r²SCAN+rVV10 single points of a cluster lifted off its slab, with the search for lower states, in the DFT code, 2 runs (3 atoms): 87 to 142 s each on 8 vCPUs (AMD EPYC, Intel Xeon).", "RPBE points that relax a cluster, with the search for lower states (first steps chosen on PET-MAD-S v1.6.0, corrected to them), in the DFT code (67 atoms): 216 s on 16 vCPUs (Intel Xeon).", "PBEsol points that relax a cluster, with the search for lower states (first steps chosen on PET-MAD-S v1.6.0, corrected to them), in the DFT code (67 atoms): 71 s on 16 vCPUs (Intel Xeon)."]}